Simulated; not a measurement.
{"subject": "Diffusion of F as an interstitial along the Σ5 (310)[001] symmetric tilt boundary of CoSi2 (fluorite)", "series": ["Interstitials diffusing along the Σ5 (310)[001] symmetric tilt boundary of CoSi2 (fluorite), in which the moving element changes", "Diffusion of F as an interstitial along grain boundaries of CoSi2 (fluorite), in which the boundary changes"], "method": "Plane-wave PAW r²SCAN, at a cutoff of 570 eV, with no spin–orbit coupling, zero-point energy, tunnelling or entropy. The periodic cell has 174 sites and one defect, 8.4 Å from its images. Its size is fixed, as are the atoms at its second boundary, 12.4 Å away. The perfect crystal's cell has 96 sites, and meshes that are about as dense. The perfect crystal's lowest form was also relaxed in r²SCAN in a cell of 324 sites. That changes its lowest energy by -0.10 eV in r²SCAN, and the segregation energies count from there. PBEsol and RPBE take r²SCAN's change. The perfect crystal's barriers are still the smaller cell's. A learned potential proposed the defect's forms and the hops between them, some of several atoms at once, within about 4.5 Å of the boundary. An optimiser of ours then relaxed on r²SCAN's forces the forms that might be lowest, and the forms and saddles of the lowest routes, aiming at 0.03 eV/Å, on 4 k-points and with a Gaussian smearing of 0.25 eV. Those runs had no spin. Hops in which atoms pass from site to site in a ring round the cell, or that take an antisite about half its width from the rest of the defect, were left out. Each relaxed hop was traced from end to end, in steps that move no atom by more than about 1 Å, so a short one may have no points but its ends and its top. No frequencies were calculated. Each energy is a single point on 26 k-points, with a search for lower electronic states, extrapolated from a smearing of 0.15 eV. There the program solves a few k-points and interpolates to the rest, and the search's trials take a coarser mesh. The other methods are such single points on r²SCAN's deciding structures, on 26 k-points, scaled to their own volume of CoSi2: PBEsol (510 eV, lengths × 0.9993) and RPBE (510 eV, lengths × 1.0144). Lengths, charges and moments are r²SCAN's. A route is a chain of hops that carries F on without end, at least partly along the named direction, and its migration barrier is its highest point over that defect's lowest form. Each migration barrier counts from the lowest state in its own cell, so where the boundary binds the mover it can have a higher one than the crystal and still carry more.", "known_errors": "In random cases without a gap, a second search, twice as hard and on another potential, changed the easiest direction's value by 0.03 eV on average (2% of the mean value), and by over 0.1 eV in 4 of 32, and the other direction's by 0.02 eV on average (1% of the mean value), and by over 0.1 eV in 3 of 32. In tests, mostly of metals' grain boundaries, a new search in a cell of about twice the area changed the easiest direction's value by 0.15 eV on average (8% of the mean value), and by over 0.1 eV in 7 of 12, and the other direction's by 0.13 eV on average (6% of the mean value), and by over 0.1 eV in 3 of 11. One ordered boundary or interface at 0 K isn't a real one, which is more disordered and has many routes. ", "lab_check": "Too few measurements could be compared to pass or fail our migration barriers in conducting compounds. The mean error of r²SCAN was 1.56 eV for 3 loosely measured activation energies of guests in films of TiN (205% of their size, with all of ours too high). Such measurements disagree widely, and a film may have open gaps between its grains.", "clean_boundary": {"method": "r²SCAN", "crystal": "fluorite", "sigma": 5, "disorientation_deg": 36.87, "energy_J_m2": 1.29, "excess_volume_A": 0.22, "roomiest_hole_radius_A": 2.49, "roomiest_hole_radius_in_the_bulk_A": 2.3, "repeat_in_coincidence_cells": 2, "found_by": "A search of 6,984 trials on interatomic potentials, ranked by the learned PET-MAD, varied the grains' slide, the boundary's number of atoms and its repeat, at the crystal's composition. r²SCAN relaxed the lowest candidates, and this is the lowest of those that ended soundly, or the simplest that ties with it. Another form lies within 3% of its energy."}, "doubts": ["Some of these results are doubtful; see the notes after them."], "in_the_perfect_crystal": [{"defect": "F as an interstitial", "searched": {"PET-MAD": {"starts": 27, "forms": 3, "paths": 67}, "r²SCAN": {"forms": 2, "paths": 3, "further_tops_looked_at": 2}}, "forms": [{"form": "A", "F": {"neighbours_A": {"Si": [1.85, 1.86]}, "next_atom_beyond_those_A": 2.7, "Voronoi_volume_A3": 13.8, "Bader_charge_e": -0.99}, "atoms_between_sites": ["Co", "F"], "host_atoms_well_off_their_sites": 1, "over_the_lowest_form_eV": {"r²SCAN": 0.0}}, {"form": "B", "F": {"neighbours_A": {"Si": [1.79, 1.79], "Co": [1.9]}, "next_atom_beyond_those_A": 2.47, "Voronoi_volume_A3": 11.8, "Bader_charge_e": -0.97}, "over_the_lowest_form_eV": {"r²SCAN": 1.11}}], "main_hops": [{"hop": 1, "between_forms": ["B", "B"], "atoms_that_move_A": [["Si", 0.86], ["Si", 0.86]], "Si_at_the_top": {"neighbours_A": {"F": [1.77], "Co": [2.14, 2.14, 2.35], "Si": [2.38, 2.48, 2.48]}, "next_atom_beyond_those_A": 3.07, "Voronoi_volume_A3": 11.4, "Bader_charge_e": 0.92}, "top_over_its_two_ends_eV": {"r²SCAN": [0.15, 0.15]}, "top_over_the_lowest_form_eV": {"r²SCAN": 1.26}}, {"hop": 2, "between_forms": ["B", "B"], "atoms_that_move_A": [["F", 1.57]], "F_at_the_top": {"neighbours_A": {"Si": [1.69], "Co": [1.91]}, "next_atom_beyond_those_A": 2.25, "Voronoi_volume_A3": 11.1, "Bader_charge_e": -0.92}, "top_over_its_two_ends_eV": {"r²SCAN": [0.46, 0.46]}, "top_over_the_lowest_form_eV": {"r²SCAN": 1.57}}], "lowest_route_in_any_direction": {"hops_in_a_repeat": 5, "repeat_A": 3.76, "highest_hop": 2, "migration_barrier_eV": {"r²SCAN": 1.57, "PBEsol": 1.47, "RPBE": 1.36}}}], "at_the_boundary": [{"defect": "F as an interstitial", "searched": {"PET-MAD": {"starts": 224, "forms": 133, "paths": 629}, "r²SCAN": {"forms": 19, "paths": 12, "further_tops_looked_at": 34}}, "forms": [{"form": "A", "F": {"height_A": 1.7, "neighbours_A": {"Si": [1.81, 1.84]}, "next_atom_beyond_those_A": 2.66, "Voronoi_volume_A3": 14.2, "Bader_charge_e": -0.99}, "atoms_between_sites": ["F", "Si"], "host_atoms_well_off_their_sites": 1, "over_the_lowest_form_eV": {"r²SCAN": 0.0}}, {"form": "B", "F": {"height_A": 0.08, "neighbours_A": {"Si": [1.68, 1.91]}, "next_atom_beyond_those_A": 2.68, "Voronoi_volume_A3": 12.7, "Bader_charge_e": -0.99}, "over_the_lowest_form_eV": {"r²SCAN": 0.08}}, {"form": "C", "F": {"height_A": 0.01, "neighbours_A": {"Si": [1.67, 1.93]}, "next_atom_beyond_those_A": 2.66, "Voronoi_volume_A3": 12.5, "Bader_charge_e": -0.99}, "over_the_lowest_form_eV": {"r²SCAN": 0.18}}, {"form": "D", "F": {"height_A": 0.02, "neighbours_A": {"Si": [1.79, 1.85]}, "next_atom_beyond_those_A": 2.33, "Voronoi_volume_A3": 13.4, "Bader_charge_e": -0.99}, "over_the_lowest_form_eV": {"r²SCAN": 0.79}}, {"form": "E", "F": {"height_A": 0.57, "neighbours_A": {"Si": [1.7], "Co": [1.97]}, "next_atom_beyond_those_A": 2.51, "Voronoi_volume_A3": 12.9, "Bader_charge_e": -0.92, "moment_muB": 0.01}, "over_the_lowest_form_eV": {"r²SCAN": 0.99}}, {"form": "F", "F": {"height_A": 0.03, "neighbours_A": {"Si": [1.75, 1.78]}, "next_atom_beyond_those_A": 2.53, "Voronoi_volume_A3": 12.7, "Bader_charge_e": -1.01}, "over_the_lowest_form_eV": {"r²SCAN": 1.34}}, {"form": "G", "F": {"height_A": 1.02, "neighbours_A": {"Si": [1.73, 2.28], "Co": [2.07]}, "next_atom_beyond_those_A": 2.47, "Voronoi_volume_A3": 12.1, "Bader_charge_e": -0.91}, "atoms_between_sites": ["F", "Si"], "host_atoms_well_off_their_sites": 1, "over_the_lowest_form_eV": {"r²SCAN": 1.39}}, {"form": "H", "F": {"height_A": 0.76, "neighbours_A": {"Si": [1.71, 2.19], "Co": [2.03]}, "next_atom_beyond_those_A": 2.69, "Voronoi_volume_A3": 14.0, "Bader_charge_e": -0.94}, "atoms_between_sites": ["F", "Si"], "host_atoms_well_off_their_sites": 1, "over_the_lowest_form_eV": {"r²SCAN": 1.62}}], "main_hops": [{"hop": 1, "between_forms": ["H", "E"], "atoms_that_move_A": [["F", 2.24], ["Si", 0.9]], "F_at_the_top": {"height_A": 0.95, "neighbours_A": {"Si": [1.77, 2.26, 2.37], "Co": [2.03]}, "next_atom_beyond_those_A": 2.94, "Voronoi_volume_A3": 13.5, "Bader_charge_e": -0.93}, "top_over_its_two_ends_eV": {"r²SCAN": [0.01, 0.63]}, "top_over_the_lowest_form_eV": {"r²SCAN": 1.62}}, {"hop": 2, "between_forms": ["D", "H"], "atoms_that_move_A": [["F", 2.27], ["Co", 0.99], ["Si", 0.9]], "F_at_the_top": {"height_A": 0.66, "neighbours_A": {"Si": [1.69]}, "next_atom_beyond_those_A": 2.05, "Voronoi_volume_A3": 13.4, "Bader_charge_e": -0.92, "moment_muB": 0.02}, "top_over_its_two_ends_eV": {"r²SCAN": [0.9, 0.07]}, "top_over_the_lowest_form_eV": {"r²SCAN": 1.69}}, {"hop": 3, "between_forms": ["C", "G"], "atoms_that_move_A": [["F", 3.09], ["Si", 0.88]], "F_at_the_top": {"height_A": 0.59, "neighbours_A": {"Si": [1.86, 1.89], "Co": [1.92]}, "next_atom_beyond_those_A": 2.64, "Voronoi_volume_A3": 11.3, "Bader_charge_e": -0.96}, "top_over_its_two_ends_eV": {"r²SCAN": [1.61, 0.4]}, "top_over_the_lowest_form_eV": {"r²SCAN": 1.79}}, {"hop": 4, "between_forms": ["F", "G"], "atoms_that_move_A": [["F", 2.58], ["Si", 0.99]], "F_at_the_top": {"height_A": 0.56, "neighbours_A": {"Si": [1.69]}, "next_atom_beyond_those_A": 2.09, "Voronoi_volume_A3": 12.9, "Bader_charge_e": -0.98}, "top_over_its_two_ends_eV": {"r²SCAN": [0.49, 0.44]}, "top_over_the_lowest_form_eV": {"r²SCAN": 1.83}}], "lowest_route_along_[001]": {"hops_in_a_repeat": 9, "repeat_A": {"[001]": 10.63, "[1-30]": 8.4}, "highest_hop": 4, "migration_barrier_eV": {"r²SCAN": 1.83, "PBEsol": 1.67, "RPBE": 1.66}}, "lowest_route_along_[1-30]": {"hops_in_a_repeat": 9, "repeat_A": {"[001]": 10.63, "[1-30]": 8.4}, "highest_hop": 4, "migration_barrier_eV": {"r²SCAN": 1.83, "PBEsol": 1.67, "RPBE": 1.66}}}], "result": {"in the perfect crystal": {"migration_barrier_eV": {"r²SCAN": 1.57, "PBEsol": 1.47, "RPBE": 1.36}}, "along [001]": {"migration_barrier_eV": {"r²SCAN": 1.83, "PBEsol": 1.67, "RPBE": 1.66}}, "along [1-30]": {"migration_barrier_eV": {"r²SCAN": 1.83, "PBEsol": 1.67, "RPBE": 1.66}}, "segregation_energy_eV_negative_if_bound": {"r²SCAN": -1.48, "PBEsol": -1.29, "RPBE": -1.36}, "easiest_top_over_the_lowest_state_in_the_perfect_crystal_eV": {"r²SCAN": 0.35, "PBEsol": 0.38, "RPBE": 0.31}, "easiest_direction_less_the_perfect_crystal_eV": {"r²SCAN": 0.26, "PBEsol": 0.2, "RPBE": 0.3}, "agreement": "The methods agree on the sign. In r²SCAN, PBEsol and RPBE the migration barrier is higher along the boundary. They span 0.10 eV, or 33% of the largest.", "with_the_segregation_energy_counted": {"about": "That difference plus the segregation energy is the change in the activation energy of the flux that this defect carries, while it's dilute and in equilibrium with the perfect crystal. A strongly bound one soon fills its sites, and then gains less. Another defect may carry more.", "easiest_direction_less_the_perfect_crystal_eV": {"r²SCAN": -1.22, "PBEsol": -1.09, "RPBE": -1.06}, "agreement": "The methods agree on the sign. In r²SCAN, PBEsol and RPBE that flux has a lower activation energy along the boundary. They span 0.16 eV, or 13% of the largest."}, "log10_rates": {"about": "The common logarithm of (kT/h) exp(−E/kT), per second, with that migration barrier as E. The prefactor is assumed, and entropies and correlation are left out, so it may be off by a few powers of ten. It's for a defect that is already there.", "at_100_C": {"easiest direction": {"r²SCAN": -11.8, "PBEsol": -9.7, "RPBE": -9.5, "spread": 2.3}, "perfect crystal": {"r²SCAN": -8.3, "PBEsol": -7.0, "RPBE": -5.5, "spread": 2.8}}, "at_400_C": {"easiest direction": {"r²SCAN": -0.6, "PBEsol": 0.6, "RPBE": 0.7, "spread": 1.3}, "perfect crystal": {"r²SCAN": 1.4, "PBEsol": 2.1, "RPBE": 3.0, "spread": 1.6}}}}, "structures": {"of": "F as an interstitial, at the boundary, relaxed in r²SCAN", "cell_A": [[10.6311, 0.0, 0.0], [0.0, 8.4046, 0.0], [0.0, 0.0, 24.8159]], "boundary_at_z_A": 12.41, "symbols": "Si Co Co Si Si Si Si Si Co Co Si Si Co Si Si Co Si Si Si Si Co Si Si Co Co Si Co Si Si Si Co Si Co Si Si Si Si Co Si Si Si Co Co Si Si Si Si Co Si Co Si Si Co Si Si Si Co Co Si Si Si Si Co Co Si Si Co Si Si Si Si Co Si Si Si Si Co Co Si Si Si Co Co Si Si Co Si Co Si Si Si Si Co Si Si Co Co Si Co Si Si Si Si Co Co Si Si Si Si Si Co Co Si Si Co Si Si Co Si Co Si Si Si Si Co Si Si Si Co Co Si Si Si Si Co Si Co Si Si Co Si Si Si Co Co Si Si Si Si Co Co Si Si Co Si Si Si Si Co Si Si Si Si Co Co Si Si Si Co Co Si Si Co Si F", "lowest_form_A": [[3.66, 7.07, 0.01], [2.72, 0.79, 0.03], [8.02, 0.85, 0.06], [0.06, 6.96, 0.96], [9.3, 2.71, 1.14], [1.3, 2.67, 1.15], [3.94, 2.69, 1.15], [6.72, 2.5, 1.17], [5.47, 6.51, 1.22], [7.83, 4.4, 1.83], [1.42, 0.26, 1.95], [9.24, 0.24, 1.96], [2.63, 4.32, 1.97], [4.04, 0.05, 1.97], [6.64, 0.03, 1.98], [8.08, 4.06, 22.85], [1.36, 8.12, 22.98], [9.35, 8.11, 22.99], [9.25, 2.19, 23.51], [1.4, 2.17, 23.52], [5.45, 6.57, 23.54], [6.73, 2.35, 23.58], [3.94, 2.54, 23.59], [0.08, 6.29, 23.7], [10.61, 3.74, 24.37], [6.38, 4.64, 24.62], [4.04, 4.79, 24.64], [8.87, 5.31, 24.75], [1.8, 5.15, 24.79], [7.25, 7.15, 24.79], [5.32, 1.78, 2.71], [9.26, 6.0, 2.77], [10.61, 1.85, 2.8], [1.36, 6.0, 2.8], [3.97, 5.97, 2.86], [6.68, 6.01, 3.0], [9.24, 3.53, 3.6], [2.66, 7.72, 3.62], [6.61, 3.48, 3.64], [1.34, 3.51, 3.65], [3.99, 3.47, 3.66], [8.01, 7.72, 3.66], [10.6, 5.19, 4.42], [1.32, 0.99, 4.48], [4.0, 0.98, 4.48], [6.63, 0.98, 4.49], [9.31, 1.0, 4.49], [5.31, 5.15, 4.54], [1.32, 6.86, 5.3], [7.95, 2.67, 5.3], [3.99, 6.86, 5.32], [9.31, 6.87, 5.33], [2.67, 2.64, 5.32], [6.64, 6.87, 5.36], [1.34, 4.36, 6.11], [9.29, 4.35, 6.13], [10.63, 0.14, 6.15], [5.31, 0.14, 6.17], [3.98, 4.32, 6.18], [6.65, 4.34, 6.2], [9.28, 1.82, 6.98], [1.34, 1.81, 7.0], [2.66, 6.03, 6.99], [7.98, 6.03, 7.01], [3.98, 1.81, 7.04], [6.64, 1.83, 7.02], [0.02, 3.52, 7.78], [1.34, 7.7, 7.8], [9.29, 7.73, 7.81], [4.0, 7.69, 7.85], [6.62, 7.68, 7.87], [5.32, 3.52, 7.88], [9.35, 5.22, 8.64], [1.32, 5.22, 8.64], [6.71, 5.15, 8.69], [3.95, 5.17, 8.67], [2.63, 0.93, 8.73], [7.94, 0.97, 8.72], [9.31, 2.67, 9.38], [3.92, 2.69, 9.46], [1.32, 2.68, 9.46], [0.02, 6.99, 9.52], [5.32, 6.79, 9.61], [6.64, 2.72, 9.61], [3.99, 0.09, 10.32], [8.16, 4.32, 10.37], [6.6, 0.11, 10.35], [2.58, 4.36, 10.39], [9.33, 0.22, 10.32], [1.31, 0.27, 10.54], [1.37, 6.18, 11.1], [9.24, 6.17, 11.08], [5.17, 1.86, 11.14], [3.9, 6.06, 11.16], [6.69, 5.86, 11.16], [10.54, 2.1, 11.19], [-0.01, 4.62, 12.0], [4.2, 3.77, 12.2], [6.52, 3.68, 12.24], [1.78, 3.16, 12.24], [8.77, 3.28, 12.42], [3.35, 1.25, 12.37], [6.93, 1.36, 12.43], [7.88, 7.57, 12.39], [2.6, 7.53, 12.5], [9.32, 0.98, 12.62], [1.31, 5.66, 13.55], [9.32, 5.73, 13.57], [6.66, 5.73, 13.56], [3.9, 5.89, 13.58], [5.14, 1.88, 13.63], [2.78, 3.99, 14.26], [9.15, 8.1, 14.48], [1.52, 8.08, 14.45], [7.97, 4.11, 14.4], [6.56, 8.34, 14.4], [4.0, 8.38, 14.4], [5.3, 6.62, 15.14], [1.52, 2.45, 15.38], [0.02, 6.61, 15.2], [9.1, 2.44, 15.34], [6.6, 2.46, 15.3], [3.99, 2.39, 15.43], [1.37, 4.91, 16.04], [7.92, 0.68, 16.08], [4.0, 4.92, 16.07], [9.29, 4.93, 16.08], [6.63, 4.95, 16.1], [2.72, 0.65, 16.16], [0.01, 3.19, 16.79], [9.3, 7.43, 16.95], [6.61, 7.41, 16.93], [4.03, 7.39, 16.95], [1.33, 7.42, 16.95], [5.32, 3.28, 17.01], [9.29, 1.53, 17.76], [2.66, 5.73, 17.74], [6.63, 1.55, 17.78], [1.33, 1.52, 17.77], [7.97, 5.76, 17.77], [4.02, 1.54, 17.83], [9.3, 4.04, 18.54], [1.32, 4.04, 18.55], [0.0, 8.26, 18.6], [5.32, 8.25, 18.64], [6.66, 4.09, 18.64], [3.96, 4.07, 18.65], [1.34, 6.57, 19.44], [9.3, 6.58, 19.45], [7.98, 2.38, 19.44], [2.64, 2.37, 19.45], [6.66, 6.59, 19.49], [3.98, 6.57, 19.48], [10.61, 4.87, 20.22], [9.3, 0.69, 20.25], [1.35, 0.66, 20.27], [6.64, 0.72, 20.3], [4.0, 0.71, 20.32], [5.31, 4.89, 20.35], [1.27, 3.16, 21.08], [9.33, 3.17, 21.1], [3.92, 3.24, 21.12], [6.69, 3.24, 21.13], [8.02, 7.46, 21.18], [2.67, 7.43, 21.18], [1.31, 5.74, 21.86], [6.73, 5.71, 21.91], [9.33, 5.72, 21.92], [10.63, 1.37, 21.97], [5.31, 1.63, 22.04], [3.95, 5.66, 22.07], [6.66, 8.32, 22.76], [2.45, 4.04, 22.78], [4.03, 8.32, 22.79], [0.86, 9.76, 14.1]], "top_of_the_easiest_route_A": [[3.66, 7.07, 0.01], [2.72, 0.79, 0.03], [8.02, 0.85, 0.06], [0.06, 6.96, 0.96], [9.3, 2.71, 1.14], [1.3, 2.67, 1.15], [3.94, 2.69, 1.15], [6.72, 2.5, 1.17], [5.47, 6.51, 1.22], [7.83, 4.4, 1.83], [1.42, 0.26, 1.95], [9.24, 0.24, 1.96], [2.63, 4.32, 1.97], [4.04, 0.05, 1.97], [6.64, 0.03, 1.98], [8.08, 4.06, 22.85], [1.36, 8.12, 22.98], [9.35, 8.11, 22.99], [9.25, 2.19, 23.51], [1.4, 2.17, 23.52], [5.45, 6.57, 23.54], [6.73, 2.35, 23.58], [3.94, 2.54, 23.59], [0.08, 6.29, 23.7], [10.61, 3.74, 24.37], [6.38, 4.64, 24.62], [4.04, 4.79, 24.64], [8.87, 5.31, 24.75], [1.8, 5.15, 24.79], [7.25, 7.15, 24.79], [5.31, 1.78, 2.71], [9.25, 6.0, 2.77], [10.6, 1.86, 2.8], [1.35, 6.0, 2.81], [3.97, 5.97, 2.87], [6.68, 6.01, 3.0], [9.23, 3.54, 3.61], [2.65, 7.72, 3.62], [6.61, 3.49, 3.65], [1.33, 3.51, 3.65], [3.98, 3.48, 3.66], [8.0, 7.73, 3.66], [10.59, 5.2, 4.43], [1.31, 0.99, 4.48], [3.99, 0.99, 4.48], [6.63, 0.99, 4.49], [9.3, 1.01, 4.49], [5.3, 5.15, 4.55], [1.31, 6.88, 5.3], [7.94, 2.68, 5.31], [3.98, 6.88, 5.32], [9.29, 6.88, 5.34], [2.66, 2.66, 5.33], [6.63, 6.88, 5.36], [1.31, 4.37, 6.12], [9.27, 4.37, 6.14], [10.6, 0.16, 6.15], [5.31, 0.17, 6.16], [3.97, 4.33, 6.2], [6.63, 4.34, 6.22], [9.27, 1.84, 7.01], [1.31, 1.84, 6.99], [2.64, 6.04, 6.99], [7.95, 6.04, 7.02], [3.97, 1.84, 7.05], [6.64, 1.84, 7.05], [-0.01, 3.55, 7.81], [1.32, 7.74, 7.8], [9.25, 7.76, 7.81], [3.98, 7.71, 7.81], [6.62, 7.73, 7.86], [5.31, 3.52, 7.92], [9.3, 5.25, 8.66], [1.22, 5.3, 8.58], [6.68, 5.17, 8.72], [3.92, 5.17, 8.68], [2.61, 0.95, 8.71], [7.96, 0.99, 8.77], [9.31, 2.67, 9.47], [3.88, 2.75, 9.53], [1.28, 2.62, 9.45], [-0.04, 7.08, 9.51], [5.31, 6.84, 9.57], [6.64, 2.76, 9.69], [4.03, 0.19, 10.22], [8.14, 4.36, 10.4], [6.61, 0.11, 10.34], [2.35, 4.4, 10.28], [9.29, 0.3, 10.59], [1.28, 0.28, 10.52], [1.26, 6.22, 11.11], [9.28, 6.2, 11.1], [5.19, 1.83, 11.19], [3.67, 6.22, 10.92], [6.8, 6.01, 11.16], [10.63, 2.1, 11.3], [0.01, 4.63, 12.01], [4.31, 3.3, 12.88], [6.65, 3.45, 12.37], [1.84, 3.13, 12.31], [8.87, 3.21, 12.39], [3.43, 1.09, 12.39], [7.06, 1.22, 12.41], [8.03, 7.58, 12.45], [2.57, 7.47, 12.52], [10.64, 1.44, 13.38], [1.25, 5.71, 13.57], [9.32, 5.75, 13.58], [6.74, 5.66, 13.56], [3.74, 5.95, 13.78], [5.31, 1.54, 13.7], [2.69, 4.08, 14.31], [9.24, 8.17, 14.38], [1.38, 8.17, 14.41], [8.06, 4.05, 14.41], [6.67, 8.21, 14.4], [4.02, 8.29, 14.46], [5.32, 6.53, 15.16], [1.38, 2.4, 15.23], [0.0, 6.57, 15.26], [9.3, 2.37, 15.25], [6.69, 2.39, 15.28], [3.98, 2.4, 15.34], [1.35, 4.88, 16.08], [8.0, 0.65, 16.08], [4.0, 4.87, 16.12], [9.31, 4.88, 16.1], [6.68, 4.88, 16.09], [2.65, 0.67, 16.08], [0.04, 3.18, 16.89], [9.32, 7.39, 16.95], [6.63, 7.4, 16.92], [4.02, 7.4, 16.94], [1.34, 7.39, 16.94], [5.33, 3.22, 16.95], [9.32, 1.52, 17.76], [2.69, 5.72, 17.77], [6.66, 1.52, 17.76], [1.34, 1.51, 17.77], [7.97, 5.73, 17.77], [4.0, 1.52, 17.77], [9.3, 4.03, 18.56], [1.35, 4.03, 18.58], [0.02, 8.24, 18.6], [5.33, 8.24, 18.62], [6.65, 4.06, 18.62], [4.0, 4.04, 18.64], [1.35, 6.56, 19.45], [9.31, 6.57, 19.44], [7.98, 2.36, 19.44], [2.67, 2.35, 19.44], [6.66, 6.57, 19.48], [4.0, 6.57, 19.49], [10.62, 4.86, 20.23], [9.31, 0.68, 20.24], [1.36, 0.66, 20.27], [6.64, 0.7, 20.29], [4.02, 0.7, 20.31], [5.32, 4.88, 20.34], [1.29, 3.15, 21.07], [9.33, 3.17, 21.09], [3.93, 3.24, 21.12], [6.7, 3.23, 21.12], [8.03, 7.46, 21.17], [2.68, 7.43, 21.19], [1.32, 5.74, 21.86], [6.73, 5.7, 21.9], [9.34, 5.72, 21.92], [10.63, 1.36, 21.97], [5.32, 1.62, 22.04], [3.96, 5.65, 22.06], [6.66, 8.32, 22.76], [2.46, 4.04, 22.78], [4.03, 8.32, 22.79], [4.53, 5.11, 11.85]]}, "notes_on_the_results": {"doubts": ["For F as an interstitial, at the boundary: its lowest form also has Si of the clean cell over 0.7 Å from any site, as when the guest pushes an atom aside or takes its place. Its routes don't pass that form, so its barriers assume equilibrium between the forms, and leaving it may take more.", "For F as an interstitial, in the perfect crystal: its lowest form also has Co of the clean cell over 0.7 Å from any site, as when the guest pushes an atom aside or takes its place. Its routes don't pass that form, so its barriers assume equilibrium between the forms, and leaving it may take more."]}, "run_times": ["search for forms and paths on the learned potential PET-MAD, 2 runs (97 to 175 atoms): 3 to 8,834 s each on 16 vCPUs (AMD EPYC, Intel Xeon).", "r²SCAN relaxations of forms, paths and saddles in the DFT code, 53 runs (97 to 175 atoms): 149 to 3,405 s each on 8 vCPUs (AMD EPYC, AMD EPYC 9755, AMD EPYC 9845, Intel Xeon, Intel Xeon 6975P-C, Intel Xeon Platinum 8259CL).", "search for forms and paths on the learned potential PET-MAD, 16 runs (97 to 175 atoms): 3 to 723 s each on 8 vCPUs (AMD EPYC, Intel Xeon).", "r²SCAN single point, with a search for lower electronic states, in the DFT code, 15 runs (174 to 325 atoms): 49 to 104 s each on one H100.", "PBEsol stresses of the perfect crystal, for its lattice, in the DFT code (3 atoms): 6 s on 16 vCPUs (AMD EPYC).", "PBEsol single point, with a search for lower electronic states, in the DFT code, 3 runs (175 atoms): 25 s each on one H100.", "RPBE stresses of the perfect crystal, for its lattice, in the DFT code (3 atoms): 6 s on 16 vCPUs (AMD EPYC).", "RPBE single point, with a search for lower electronic states, in the DFT code, 3 runs (175 atoms): 28 to 41 s each on one H100.", "PBEsol single point, with a search for lower electronic states, in the DFT code (174 atoms): 727 s on 16 vCPUs (AMD EPYC 9755).", "RPBE single point, with a search for lower electronic states, in the DFT code (174 atoms): 576 s on 16 vCPUs (Intel Xeon 6975P-C).", "r²SCAN single point, with a search for lower electronic states, in the DFT code, 6 runs (96 to 97 atoms): 453 to 739 s each on 8 vCPUs (AMD EPYC, AMD EPYC 9755, Intel Xeon).", "PBEsol single point, with a search for lower electronic states, in the DFT code, 3 runs (96 to 97 atoms): 192 to 308 s each on 8 vCPUs (AMD EPYC).", "RPBE single point, with a search for lower electronic states, in the DFT code, 3 runs (96 to 97 atoms): 239 to 397 s each on 8 vCPUs (AMD EPYC, AMD EPYC 9755).", "r²SCAN relaxation (97 atoms): 46 s on 8 vCPUs (AMD EPYC).", "r²SCAN relaxation (325 atoms): 18 s on one H100."]}